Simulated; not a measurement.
{"material": "F-43m GaP(100) on P4/nmm WO₃(001)", "family": "junctions of semiconductors and insulators", "design": {"substrate": "WO3", "film": "GaP", "fit": 1}, "method": "One abrupt interface between two stoichiometric slabs in vacuum, at 0 K, with the film strained to the substrate. Indices are on the axes of each space group's standard setting. Each crystal was relaxed beforehand in r²SCAN+rVV10 in VASP. The learned potential PET-MAD ranked its faces and endings, and with D3 chose the arrangement, and but for magnetic metals and some other magnets set the film's thinning and inner displacements and each slab's far face, which DFT holds as they are. r²SCAN+rVV10 in our DFT code (PAW, 480 eV, dipole correction) relaxed up to 6 Å on each side of the interface, and the same atoms of each slab alone, for up to three pairs of endings. The values are those of the pair with the highest work of separation less the cost of its two cuts, which is the potential's less what the bare slabs gain in DFT. Band edges are those of the unstrained bulk crystals in HSE06, plus any spin–orbit shift from r²SCAN in VASP, lined up by the atoms' potentials in each slab's middle, and followed to the interface along any field there.", "check_against_measurements": {"summary": "The valence offsets were compared with published measurements on 103 pairs, whatever face was measured, and the conduction offsets on 40, many of them derived from measured gaps. They were 0.91 and 0.93 eV off (root mean square). Half of the valence offsets were within 0.38 eV, but 19 missed by over 1 eV, and the worst by 3.9 eV. Sorted afterwards, those with a face that is said to be made neutral by a partly filled plane, or with a warning of a field, did no better than predicting no change, and those with a gap of over 6 eV were about 1.2 eV off. The work and the dipole are unchecked. About a fifth of the library was added after this comparison: most of its magnets, ordered alloys and semimetals, every crystal of over 24 atoms, and those with Pr, Nd or a noble gas.", "properties": {"valence offset": {"bar": "missed, with a mean error in a change of 0.92 eV, against a bar of 0.35 and 1.76 for predicting no change", "least_change_taken_as_resolved": "0.95 eV"}, "conduction offset": {"bar": "missed, with a mean error in a change of 0.70 eV, against a bar of 0.35 and 1.42 for predicting no change", "least_change_taken_as_resolved": "0.95 eV"}}}, "known_limit": "Our DFT code often warns that a k-mesh, which is shifted off Γ, lacks the crystal's symmetry. For 107 bulk crystals with that warning, the HSE06 gaps were within 0.1 eV of VASP's. Its effect on the slabs is untested.", "warnings": ["Nothing tests how far the two crystals would react in time, or whether this interface could be grown. Other faces, endings or oxygen contents can give very different values."], "caution": "Some of these results are doubtful; see the notes after them.", "substrate": {"formula": "WO3", "space_group": "P4/nmm", "lattice_lengths_A": [5.302, 5.302, 3.92], "face": "(001)", "cells_in_the_ending": 1, "outer_planes_before_relaxing": "O, WO₄ at 2.0 Å, W at 2.3 Å (the cut goes through a plane of O₂, and leaves it partly filled, with O)", "on_the_relaxed_bare_face": "each element's outermost atom lies at a depth of 0.0 Å for O and 1.7 Å for W", "hse06_gap_eV": 1.66, "r2scan_rvv10_gap_without_spin_orbit_coupling_eV": 0.94, "spin_orbit_coupling_included": true, "bare_ionisation_energy_eV": 8.55, "bare_electron_affinity_eV": 6.88}, "film": {"formula": "GaP", "space_group": "F-43m", "lattice_lengths_A": [5.434, 5.434, 5.434], "face": "(100)", "cells_in_the_ending": 2, "outer_planes_before_relaxing": "P, Ga₂ at 1.4 Å, P₂ at 2.7 Å", "on_the_relaxed_bare_face": "each element's outermost atom lies at a depth of 0.0 Å for P and 1.7 Å for Ga", "note": "The lattice lengths are the unstrained crystal's, and the bare levels the strained film's.", "hse06_gap_eV": 2.21, "r2scan_rvv10_gap_without_spin_orbit_coupling_eV": 1.79, "spin_orbit_coupling_included": true, "bare_ionisation_energy_eV": 6.69, "bare_electron_affinity_eV": 4.47}, "fit": "2 cells of GaP(100) on 1 of WO₃(001), with [001] along [100], in 28.1 Å² and 76 atoms; the film is strained by −2.4% and −2.4% in the plane and +2.3% along its normal", "values": {"valence_offset_eV": 1.7, "conduction_offset_eV": 2.24, "work_of_separation_J_per_m2": 1.18, "shortest_distance_across_A": 1.91, "interface_dipole_eV": -0.17, "alignment": "a broken gap (type III), with the lower conduction edge in WO₃ and the higher valence edge in GaP"}, "standard_errors": {"valence_offset_eV": 0.2, "conduction_offset_eV": 0.2, "interface_dipole_eV": 0.2}, "definitions": {"valence_offset_eV": "The film's valence edge less the substrate's.", "conduction_offset_eV": "The film's conduction edge less the substrate's.", "work_of_separation_J_per_m2": "The energy to part the interface into two relaxed slabs, with the film still strained.", "shortest_distance_across_A": "The shortest distance between an atom of the substrate and one of the film.", "interface_dipole_eV": "How far joining raises the film's levels against the substrate's, from where a common vacuum level puts them.", "standard_errors": "Rough allowances for tied endings, a field in a slab, charge in r²SCAN's bands or a semimetal's gap on the k-mesh. They aren't statistical, and leave out the method's own error."}, "search": ["the learned potential PET-MAD, with D3's dispersion, relaxed 32 placings of 2 pairs of endings, and has a work of separation of 0.94 J/m² for this one", "WO₃ ends, before relaxing and in one cell of its face, in O, WO₄ at 2.0 Å, W at 2.3 Å (the cut goes through a plane of O₂, and leaves it partly filled, with O)", "GaP(100) is made neutral by a partly filled outer plane, and ends, before relaxing and in 2 cells of its face, in P, Ga₂ at 1.4 Å, P₂ at 2.7 Å"], "other_endings": ["in the same DFT with GaP ending in Ga, P₂ at 1.4 Å, Ga₂ at 2.7 Å, which ranks 0.10 J/m² behind: valence offset +2.15 eV, conduction offset +2.70 eV, dipole −1.25 eV and work of separation 0.72 J/m², with a bare ionisation energy of 5.15 eV for GaP and Ga–O nearest across (its joined cell's furthest atom, of Ga, moved 0.66 Å; less sure, for a field in a slab and charge in r²SCAN's own bands)"], "bonding": "shortest distance across 1.91 Å (Ga–O, the film's atom first); contacts within 1.17 times their covalent radii and 0.7 Å of both atoms' shortest: Ga–O 3.6 per nm² at 1.91 Å, P–W 3.6 per nm² at 2.58 Å", "structure": {"cell_A": [[5.302, 0.0, 0.0], [0.0, 5.302, 0.0], [0.0, 0.0, 57.6]], "symbols": "O W O O O O W O O W O O O O W O O W O O O O W O O W O O O O W O O W O O O O W O O W O O O O W O P Ga Ga P P Ga Ga P P Ga Ga P P Ga Ga P P Ga Ga P P Ga Ga P P Ga Ga P", "substrate_atoms": 48, "positions_from_the_learned_potential_A": [[5.3, 2.65, 7.01], [0.01, 2.65, 8.7], [3.95, 1.3, 8.98], [1.35, 1.3, 8.97], [1.35, 4.01, 8.96], [3.94, 4.0, 8.96], [2.66, 0.0, 9.39], [5.3, 2.66, 11.02], [2.65, 5.3, 11.11], [0.0, 2.65, 12.78], [3.98, 1.33, 13.03], [1.33, 1.33, 13.03], [1.33, 3.98, 13.03], [3.98, 3.98, 13.03], [2.65, 0.0, 13.29], [0.0, 2.65, 14.94], [2.65, 0.0, 15.04], [0.0, 2.65, 16.7], [3.98, 1.33, 16.95], [1.33, 1.33, 16.95], [1.33, 3.98, 16.95], [3.98, 3.98, 16.95], [2.65, 0.0, 17.21], [0.0, 2.65, 18.86], [2.65, 0.0, 18.96], [0.0, 2.65, 20.62], [3.98, 1.33, 20.87], [1.33, 1.33, 20.87], [1.33, 3.98, 20.87], [3.98, 3.98, 20.87], [2.65, 0.0, 21.13], [0.0, 2.65, 22.78], [2.65, 0.0, 22.88], [0.0, 2.65, 24.54], [3.98, 1.33, 24.79], [1.33, 1.33, 24.79], [1.33, 3.98, 24.79], [3.98, 3.98, 24.79], [2.65, 5.3, 25.02], [0.01, 2.73, 26.71], [2.63, 5.26, 26.8], [5.07, 2.68, 28.44], [3.68, 1.53, 28.55], [1.05, 1.12, 28.63], [1.47, 3.79, 28.75], [4.1, 4.19, 28.79], [2.43, 5.3, 28.87], [2.53, 0.19, 30.71], [2.99, 2.54, 50.59], [4.04, 3.51, 48.87], [2.0, 1.48, 48.88], [3.02, 5.15, 47.55], [0.37, 2.49, 47.55], [4.36, 1.15, 46.14], [1.68, 3.84, 46.15], [3.02, 2.5, 44.77], [0.37, 5.14, 44.74], [4.35, 3.82, 43.38], [1.69, 1.17, 43.38], [3.02, 5.14, 41.99], [0.37, 2.49, 41.99], [4.35, 1.17, 40.6], [1.69, 3.82, 40.6], [3.02, 2.49, 39.21], [0.37, 5.14, 39.21], [4.35, 3.82, 37.82], [1.69, 1.17, 37.82], [3.03, 5.14, 36.43], [0.35, 2.49, 36.45], [4.34, 1.18, 35.02], [1.68, 3.81, 35.07], [2.97, 2.49, 33.64], [0.48, 5.24, 33.66], [4.6, 3.68, 32.53], [1.71, 1.25, 32.04], [0.03, 2.31, 30.98]], "relaxed_positions_A": [[5.3, 2.65, 7.01], [0.01, 2.65, 8.7], [3.95, 1.3, 8.98], [1.35, 1.3, 8.97], [1.35, 4.01, 8.96], [3.94, 4.0, 8.96], [2.66, 0.0, 9.39], [5.3, 2.66, 11.02], [2.65, 5.3, 11.11], [0.0, 2.65, 12.78], [3.98, 1.33, 13.03], [1.33, 1.33, 13.03], [1.33, 3.98, 13.03], [3.98, 3.98, 13.03], [2.65, 0.0, 13.29], [0.0, 2.65, 14.94], [2.65, 0.0, 15.04], [0.0, 2.65, 16.7], [3.98, 1.33, 16.95], [1.33, 1.33, 16.95], [1.33, 3.98, 16.95], [3.98, 3.98, 16.95], [2.65, 0.0, 17.21], [0.0, 2.65, 18.86], [2.65, 0.0, 18.96], [0.0, 2.65, 20.62], [3.98, 1.33, 20.87], [1.33, 1.33, 20.87], [1.33, 3.98, 20.87], [3.98, 3.98, 20.87], [2.65, 0.0, 21.13], [0.0, 2.65, 22.78], [2.65, 0.0, 22.88], [0.0, 2.65, 24.54], [3.98, 1.33, 24.79], [1.33, 1.33, 24.79], [1.33, 3.98, 24.79], [3.98, 3.98, 24.79], [2.64, 5.29, 25.04], [0.03, 2.72, 26.7], [2.61, 5.24, 26.8], [5.05, 2.7, 28.45], [3.67, 1.54, 28.54], [1.05, 1.13, 28.64], [1.46, 3.78, 28.79], [4.11, 4.22, 28.78], [2.42, 5.3, 28.89], [2.55, 0.17, 30.72], [3.0, 2.6, 50.54], [4.05, 3.57, 48.83], [2.01, 1.54, 48.84], [3.03, 5.21, 47.51], [0.38, 2.55, 47.5], [4.37, 1.21, 46.09], [1.69, 3.9, 46.1], [3.03, 2.56, 44.72], [0.38, 5.2, 44.7], [4.36, 3.88, 43.33], [1.71, 1.23, 43.33], [3.03, 5.2, 41.94], [0.38, 2.55, 41.94], [4.36, 1.23, 40.55], [1.71, 3.88, 40.55], [3.03, 2.55, 39.16], [0.38, 5.2, 39.16], [4.36, 3.88, 37.77], [1.71, 1.23, 37.77], [3.04, 5.21, 36.38], [0.36, 2.54, 36.4], [4.35, 1.23, 34.96], [1.69, 3.86, 35.03], [2.99, 2.58, 33.59], [0.5, 5.29, 33.62], [4.62, 3.75, 32.43], [1.73, 1.31, 32.01], [-0.11, 2.18, 30.97]], "largest_force_eV_per_A": 0.033}, "notes_on_the_results": {"warnings": ["The slab of WO₃ carries a field, by which its levels are put 0.18 eV lower at the interface than in its middle. The values are less sure for that.", "WO₃'s bare levels, and so the dipole, are those of its partly filled plane, and may be far from a real surface's. So may the line-up, where the crystals hardly bond.", "The slab of GaP carries a field, by which its levels are put 0.22 eV higher at the interface than in its middle. The values are less sure for that.", "Alone, the slab of GaP has states deep in its gap, as a face that isn't fully reconstructed does. Its bare levels, the dipole and the work may therefore be far from a real surface's, and so may the line-up where the crystals hardly bond.", "In r²SCAN's narrower gaps the two crystals' bands overlap, so charge that passes between them may make the offsets too small."]}, "run_times": ["structure search with the learned potential PET-MAD and D3 (76 atoms): 154 s on 16 vCPUs (Intel Xeon).", "r²SCAN+rVV10 potentials and edges of a bulk crystal in our DFT code, 2 runs (2 to 8 atoms): 3 to 8 s each on 16 vCPUs (AMD EPYC, Intel Xeon).", "HSE06 band edges of a bulk crystal in our DFT code, 2 runs (2 to 8 atoms): 5 to 8 s each on 16 vCPUs (AMD EPYC, Intel Xeon).", "r²SCAN+rVV10 relaxation of a slab in our DFT code, 5 runs (28 to 76 atoms): 40 to 223 s each on 16 vCPUs (AMD EPYC).", "r²SCAN+rVV10 single point of a slab in our DFT code, 5 runs (28 to 76 atoms): 11 to 54 s each on 16 vCPUs (AMD EPYC, Intel Xeon)."]}